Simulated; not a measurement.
{"material": "F-43m GaP(110) on F-43m NbRuSb(110)", "family": "junctions of semiconductors and insulators", "design": {"substrate": "NbRuSb", "film": "GaP", "fit": 1}, "method": "One abrupt interface between two stoichiometric slabs in vacuum, at 0 K, with the film strained to the substrate. Indices are on the axes of each space group's standard setting. Each crystal was relaxed beforehand in r²SCAN+rVV10 in VASP. The learned potential PET-MAD ranked its faces and endings, and with D3 chose the arrangement, and but for magnetic metals and some other magnets set the film's thinning and inner displacements and each slab's far face, which DFT holds as they are. r²SCAN+rVV10 in our DFT code (PAW, 480 eV, dipole correction) relaxed up to 6 Å on each side of the interface, and the same atoms of each slab alone, for up to three pairs of endings. The values are those of the pair with the highest work of separation less the cost of its two cuts, which is the potential's less what the bare slabs gain in DFT. Band edges are those of the unstrained bulk crystals in HSE06, plus any spin–orbit shift from r²SCAN in VASP, lined up by the atoms' potentials in each slab's middle, and followed to the interface along any field there.", "check_against_measurements": {"summary": "The valence offsets were compared with published measurements on 103 pairs, whatever face was measured, and the conduction offsets on 40, many of them derived from measured gaps. They were 0.91 and 0.93 eV off (root mean square). Half of the valence offsets were within 0.38 eV, but 19 missed by over 1 eV, and the worst by 3.9 eV. Sorted afterwards, those with a face that is said to be made neutral by a partly filled plane, or with a warning of a field, did no better than predicting no change, and those with a gap of over 6 eV were about 1.2 eV off. The work and the dipole are unchecked. About a fifth of the library was added after this comparison: most of its magnets, ordered alloys and semimetals, every crystal of over 24 atoms, and those with Pr, Nd or a noble gas.", "properties": {"valence offset": {"bar": "missed, with a mean error in a change of 0.92 eV, against a bar of 0.35 and 1.76 for predicting no change", "least_change_taken_as_resolved": "0.95 eV"}, "conduction offset": {"bar": "missed, with a mean error in a change of 0.70 eV, against a bar of 0.35 and 1.42 for predicting no change", "least_change_taken_as_resolved": "0.95 eV"}}}, "known_limit": "Our DFT code often warns that a k-mesh, which is shifted off Γ, lacks the crystal's symmetry. For 107 bulk crystals with that warning, the HSE06 gaps were within 0.1 eV of VASP's. Its effect on the slabs is untested.", "warnings": ["Nothing tests how far the two crystals would react in time, or whether this interface could be grown. Other faces, endings or oxygen contents can give very different values."], "caution": "Some of these results are doubtful; see the notes after them.", "substrate": {"formula": "NbRuSb", "space_group": "F-43m", "lattice_lengths_A": [6.15, 6.15, 6.15], "face": "(110)", "cells_in_the_ending": 1, "outer_planes_before_relaxing": "NbRuSb, NbRuSb at 2.2 Å", "on_the_relaxed_bare_face": "each element's outermost atom lies at a depth of 0.0 Å for Sb, 0.4 Å for Nb and 0.4 Å for Ru", "hse06_gap_eV": 0.99, "r2scan_rvv10_gap_without_spin_orbit_coupling_eV": 0.56, "spin_orbit_coupling_included": true, "bare_ionisation_energy_eV": 4.67, "bare_electron_affinity_eV": 3.67}, "film": {"formula": "GaP", "space_group": "F-43m", "lattice_lengths_A": [5.434, 5.434, 5.434], "face": "(110)", "cells_in_the_ending": 1, "outer_planes_before_relaxing": "GaP, GaP at 1.9 Å", "on_the_relaxed_bare_face": "each element's outermost atom lies at a depth of 0.0 Å for P and 0.6 Å for Ga", "note": "The lattice lengths are the unstrained crystal's, and the bare levels the strained film's.", "hse06_gap_eV": 2.21, "r2scan_rvv10_gap_without_spin_orbit_coupling_eV": 1.79, "spin_orbit_coupling_included": true, "bare_ionisation_energy_eV": 5.68, "bare_electron_affinity_eV": 3.47}, "fit": "4 cells of GaP(110) on 3 of NbRuSb(110), with [1-10] along [1-1-2], in 80.2 Å² and 179 atoms; the film is strained by −2.0% and −2.0% in the plane and +1.2% along its normal", "values": {"valence_offset_eV": -0.12, "conduction_offset_eV": 1.1, "work_of_separation_J_per_m2": 1.88, "shortest_distance_across_A": 2.38, "interface_dipole_eV": 0.9, "alignment": "between types I and II, as the two valence edges are nearly level"}, "standard_errors": {}, "definitions": {"valence_offset_eV": "The film's valence edge less the substrate's.", "conduction_offset_eV": "The film's conduction edge less the substrate's.", "work_of_separation_J_per_m2": "The energy to part the interface into two relaxed slabs, with the film still strained.", "shortest_distance_across_A": "The shortest distance between an atom of the substrate and one of the film.", "interface_dipole_eV": "How far joining raises the film's levels against the substrate's, from where a common vacuum level puts them."}, "search": ["the learned potential PET-MAD, with D3's dispersion, relaxed 32 placings, and has a work of separation of 1.91 J/m² for this one", "NbRuSb ends, before relaxing and in one cell of its face, in NbRuSb, NbRuSb at 2.2 Å", "GaP ends, before relaxing and in one cell of its face, in GaP, GaP at 1.9 Å"], "other_endings": [], "bonding": "shortest distance across 2.38 Å (P–Ru, the film's atom first); contacts within 1.17 times their covalent radii and 0.7 Å of both atoms' shortest: P–Ru 3.7 per nm² at 2.38–2.48 Å, Ga–Ru 2.5 per nm² at 2.47–2.55 Å, P–Nb 6.2 per nm² at 2.48–2.66 Å, P–Sb 1.2 per nm² at 2.62 Å, Ga–Sb 3.7 per nm² at 2.77–2.90 Å, Ga–Nb 3.7 per nm² at 2.84–3.02 Å", "structure": {"cell_A": [[4.349, 6.15, 0.0], [-8.697, 6.15, 0.0], [0.0, 0.0, 56.0]], "symbols": "Nb Ru Sb Nb Ru Sb Nb Ru Sb Nb Ru Sb Nb Ru Sb Nb Ru Sb Nb Ru Sb Nb Ru Sb Nb Ru Sb Nb Ru Sb Nb Ru Sb Nb Ru Sb Nb Ru Sb Nb Ru Sb Nb Ru Sb Nb Ru Sb Nb Ru Sb Nb Ru Sb Nb Ru Sb Nb Ru Sb Nb Ru Sb Nb Ru Sb Nb Ru Sb Nb Ru Sb Nb Ru Sb Nb Ru Sb Nb Ru Sb Nb Ru Sb Nb Ru Sb Nb Ru Sb Nb Ru Sb Nb Ru Sb Nb Ru Sb Ga P Ga P Ga P Ga P Ga P Ga P Ga P Ga P Ga P Ga P Ga P Ga P Ga P Ga P Ga P Ga P Ga P Ga P Ga P Ga P Ga P Ga P Ga P Ga P Ga P Ga P Ga P Ga P Ga P Ga P Ga P Ga P Ga P Ga P Ga P Ga P Ga P Ga P Ga P Ga P", "substrate_atoms": 99, "positions_from_the_learned_potential_A": [[-0.0, 6.2, 7.45], [-2.17, 7.69, 7.47], [-4.35, 9.34, 7.16], [-2.17, 9.21, 9.41], [-4.35, 4.67, 9.47], [-2.17, 6.14, 9.54], [-4.35, 6.16, 11.68], [-2.18, 7.69, 11.68], [-4.35, 3.08, 11.63], [-2.17, 9.22, 13.82], [-4.35, 10.76, 13.82], [-2.17, 6.15, 13.82], [-4.35, 6.15, 16.0], [-2.17, 7.69, 16.0], [-4.35, 9.22, 16.0], [-2.17, 9.22, 18.17], [-4.35, 10.76, 18.17], [-2.17, 6.15, 18.17], [-4.35, 6.15, 20.35], [-2.17, 7.69, 20.35], [-4.35, 9.22, 20.35], [-2.17, 9.22, 22.52], [-4.35, 10.76, 22.52], [-2.17, 6.15, 22.52], [-4.37, 6.15, 24.69], [-2.17, 7.7, 24.68], [-4.38, 9.21, 24.67], [-2.21, 9.23, 26.79], [-4.34, 10.72, 26.85], [-2.15, 6.13, 26.82], [-4.23, 6.09, 29.11], [-2.2, 7.56, 29.0], [-4.25, 9.2, 29.04], [-4.35, 6.2, 7.45], [-6.52, 7.69, 7.47], [-0.0, 3.19, 7.16], [-6.52, 9.21, 9.41], [-4.35, 10.82, 9.47], [-6.52, 6.14, 9.54], [0.0, 0.01, 11.68], [-6.52, 7.69, 11.68], [-4.35, 9.23, 11.63], [-6.52, 9.22, 13.82], [0.0, 4.61, 13.82], [-6.52, 6.15, 13.82], [0.0, 0.0, 16.0], [-6.52, 7.69, 16.0], [-0.0, 3.07, 16.0], [2.17, 3.07, 18.17], [0.0, 4.61, 18.17], [-6.52, 6.15, 18.17], [0.0, 0.0, 20.35], [-6.52, 7.69, 20.35], [0.0, 3.07, 20.35], [2.17, 3.07, 22.52], [0.0, 4.61, 22.52], [-6.52, 6.15, 22.52], [-8.67, 6.13, 24.69], [-6.52, 7.66, 24.74], [0.02, 3.05, 24.67], [-6.5, 9.18, 26.93], [0.01, 4.55, 26.85], [-6.54, 6.17, 26.99], [4.23, 6.09, 29.08], [-6.43, 7.63, 29.26], [-0.07, 3.02, 29.06], [-0.0, 0.06, 7.45], [-2.17, 1.54, 7.47], [-4.35, 3.19, 7.16], [-2.17, 3.06, 9.41], [0.0, 4.67, 9.47], [2.17, 6.14, 9.54], [0.0, 6.16, 11.68], [-2.18, 1.54, 11.68], [-0.0, 3.08, 11.63], [-2.17, 3.07, 13.82], [-4.35, 4.61, 13.82], [2.17, 6.15, 13.82], [-0.0, 6.15, 16.0], [2.17, 7.69, 16.0], [-4.35, 3.07, 16.0], [-2.17, 3.07, 18.17], [-4.35, 4.61, 18.17], [2.17, 6.15, 18.17], [-0.0, 6.15, 20.35], [2.17, 7.69, 20.35], [0.0, 9.22, 20.35], [-2.17, 3.07, 22.52], [-4.35, 4.61, 22.52], [2.17, 6.15, 22.52], [-0.0, 6.14, 24.66], [2.17, 7.69, 24.66], [-4.35, 3.08, 24.68], [-2.15, 3.05, 26.8], [-4.36, 4.67, 26.85], [2.17, 6.09, 26.75], [0.01, 5.98, 29.0], [2.13, 7.59, 28.89], [-0.03, 9.1, 28.75], [1.81, 4.9, 48.22], [-0.22, 4.03, 48.84], [-1.14, 4.68, 46.75], [-5.51, 10.08, 46.64], [2.11, 4.69, 44.7], [-0.09, 3.94, 44.75], [-1.14, 4.68, 42.78], [-5.51, 10.07, 42.78], [2.12, 4.68, 40.84], [-0.07, 3.92, 40.84], [-1.14, 4.68, 38.89], [-5.51, 10.07, 38.89], [2.12, 4.68, 36.95], [-0.07, 3.92, 36.95], [-1.11, 4.63, 34.97], [-5.56, 10.13, 34.99], [2.25, 4.65, 32.84], [0.0, 3.88, 33.01], [-1.18, 4.66, 31.17], [2.14, 5.62, 30.23], [-2.54, 7.98, 48.22], [-4.57, 7.1, 48.84], [-5.49, 7.75, 46.75], [-1.16, 7.0, 46.64], [-2.24, 7.77, 44.7], [-4.44, 7.01, 44.75], [-5.49, 7.75, 42.78], [-1.16, 7.0, 42.78], [-2.23, 7.75, 40.84], [-4.42, 7.0, 40.84], [-5.49, 7.75, 38.89], [-1.16, 7.0, 38.89], [-2.23, 7.75, 36.95], [-4.42, 7.0, 36.95], [-5.51, 7.82, 35.06], [-1.12, 6.95, 35.03], [-2.24, 7.69, 33.15], [-4.49, 7.11, 33.09], [-5.61, 8.4, 31.46], [-1.23, 7.07, 31.09], [-0.37, 1.83, 48.22], [1.96, 7.1, 48.84], [1.04, 7.75, 46.75], [-7.68, 7.0, 46.64], [-0.07, 1.62, 44.7], [2.08, 7.01, 44.75], [1.03, 7.75, 42.78], [-7.68, 7.0, 42.78], [-0.05, 1.6, 40.84], [2.1, 7.0, 40.84], [1.03, 7.75, 38.89], [-7.68, 7.0, 38.89], [-0.05, 1.6, 36.95], [2.1, 7.0, 36.95], [1.05, 7.78, 35.03], [-7.68, 6.99, 35.01], [-0.01, 1.56, 33.01], [2.12, 7.03, 33.1], [1.06, 7.92, 31.22], [-7.59, 6.66, 31.16], [-4.72, 4.9, 48.22], [-2.39, 10.18, 48.84], [-3.31, 10.83, 46.75], [-3.34, 3.93, 46.64], [-4.42, 4.69, 44.7], [-2.27, 10.09, 44.75], [-3.32, 10.83, 42.78], [-3.34, 3.92, 42.78], [-4.4, 4.68, 40.84], [-2.25, 10.07, 40.84], [-3.32, 10.83, 38.89], [-3.34, 3.92, 38.89], [-4.4, 4.68, 36.95], [-2.25, 10.07, 36.95], [-3.34, 10.81, 35.03], [-3.36, 3.96, 34.94], [-4.57, 4.8, 33.06], [-2.33, 10.0, 33.07], [-3.99, 10.55, 31.49], [-3.54, 4.32, 31.01]], "relaxed_positions_A": [[0.0, 6.2, 7.45], [-2.17, 7.69, 7.47], [-4.35, 9.34, 7.16], [-2.17, 9.21, 9.41], [-4.35, 4.67, 9.47], [-2.17, 6.14, 9.54], [-4.35, 6.16, 11.68], [-2.18, 7.69, 11.68], [-4.35, 3.08, 11.63], [-2.17, 9.22, 13.82], [-4.35, 10.76, 13.82], [-2.17, 6.15, 13.82], [-4.35, 6.15, 16.0], [-2.17, 7.69, 16.0], [-4.35, 9.22, 16.0], [-2.17, 9.22, 18.17], [-4.35, 10.76, 18.17], [-2.17, 6.15, 18.17], [-4.35, 6.15, 20.35], [-2.17, 7.69, 20.35], [-4.35, 9.22, 20.35], [-2.17, 9.22, 22.52], [-4.35, 10.76, 22.52], [-2.17, 6.15, 22.52], [-4.36, 6.15, 24.7], [-2.18, 7.7, 24.68], [-4.37, 9.22, 24.69], [-2.18, 9.24, 26.84], [-4.34, 10.74, 26.87], [-2.16, 6.14, 26.82], [-4.24, 6.2, 29.08], [-2.16, 7.62, 28.98], [-4.23, 9.25, 29.08], [-4.35, 6.2, 7.45], [-6.52, 7.69, 7.47], [-0.0, 3.19, 7.16], [-6.52, 9.21, 9.41], [-4.35, 10.82, 9.47], [-6.52, 6.14, 9.54], [0.0, 0.01, 11.68], [-6.52, 7.69, 11.68], [-4.35, 9.23, 11.63], [-6.52, 9.22, 13.82], [0.0, 4.61, 13.82], [-6.52, 6.15, 13.82], [0.0, 0.0, 16.0], [-6.52, 7.69, 16.0], [0.0, 3.07, 16.0], [2.17, 3.07, 18.17], [0.0, 4.61, 18.17], [-6.52, 6.15, 18.17], [0.0, 0.0, 20.35], [-6.52, 7.69, 20.35], [0.0, 3.07, 20.35], [2.17, 3.07, 22.52], [0.0, 4.61, 22.52], [-6.52, 6.15, 22.52], [-8.67, 6.14, 24.7], [-6.53, 7.67, 24.74], [0.01, 3.05, 24.68], [-6.5, 9.2, 26.97], [0.0, 4.57, 26.86], [-6.53, 6.18, 26.98], [4.22, 6.13, 29.07], [-6.41, 7.65, 29.24], [-0.08, 3.04, 29.06], [0.0, 0.06, 7.45], [-2.17, 1.54, 7.47], [-4.35, 3.19, 7.16], [-2.17, 3.06, 9.41], [0.0, 4.67, 9.47], [2.17, 6.14, 9.54], [0.0, 6.16, 11.68], [-2.18, 1.54, 11.68], [0.0, 3.08, 11.63], [-2.17, 3.07, 13.82], [-4.35, 4.61, 13.82], [2.17, 6.15, 13.82], [0.0, 6.15, 16.0], [2.17, 7.69, 16.0], [-4.35, 3.07, 16.0], [-2.17, 3.07, 18.17], [-4.35, 4.61, 18.17], [2.17, 6.15, 18.17], [0.0, 6.15, 20.35], [2.17, 7.69, 20.35], [0.0, 9.22, 20.35], [-2.17, 3.07, 22.52], [-4.35, 4.61, 22.52], [2.17, 6.15, 22.52], [-0.01, 6.14, 24.67], [2.17, 7.69, 24.66], [-4.35, 3.08, 24.69], [-2.17, 3.06, 26.84], [-4.36, 4.65, 26.85], [2.16, 6.11, 26.76], [0.0, 6.03, 28.98], [2.12, 7.6, 28.9], [0.01, 9.19, 28.9], [1.81, 4.88, 48.26], [-0.22, 4.01, 48.88], [-1.13, 4.66, 46.79], [-5.51, 10.06, 46.69], [2.11, 4.67, 44.74], [-0.09, 3.92, 44.79], [-1.14, 4.66, 42.83], [-5.51, 10.06, 42.83], [2.12, 4.66, 40.88], [-0.07, 3.91, 40.88], [-1.14, 4.66, 38.94], [-5.51, 10.06, 38.94], [2.12, 4.66, 36.99], [-0.07, 3.91, 36.99], [-1.1, 4.61, 35.0], [-5.57, 10.11, 35.02], [2.25, 4.65, 32.82], [-0.0, 3.89, 33.01], [-1.2, 4.63, 31.14], [2.12, 5.51, 30.22], [-2.54, 7.96, 48.26], [-4.56, 7.09, 48.88], [-5.48, 7.74, 46.79], [-1.16, 6.99, 46.69], [-2.24, 7.75, 44.74], [-4.44, 7.0, 44.79], [-5.49, 7.74, 42.83], [-1.16, 6.98, 42.83], [-2.23, 7.74, 40.88], [-4.42, 6.98, 40.88], [-5.49, 7.74, 38.94], [-1.16, 6.98, 38.94], [-2.23, 7.74, 36.99], [-4.42, 6.98, 36.99], [-5.51, 7.8, 35.12], [-1.12, 6.94, 35.07], [-2.22, 7.65, 33.16], [-4.48, 7.09, 33.15], [-5.56, 8.31, 31.47], [-1.24, 7.04, 31.1], [-0.37, 1.81, 48.26], [1.96, 7.09, 48.88], [1.04, 7.74, 46.79], [-7.68, 6.99, 46.69], [-0.07, 1.6, 44.74], [2.08, 7.0, 44.79], [1.04, 7.74, 42.83], [-7.68, 6.98, 42.83], [-0.05, 1.59, 40.88], [2.1, 6.98, 40.88], [1.04, 7.74, 38.94], [-7.68, 6.98, 38.94], [-0.05, 1.59, 36.99], [2.1, 6.98, 36.99], [1.04, 7.79, 35.09], [-7.68, 6.97, 35.04], [0.01, 1.56, 33.03], [2.16, 6.99, 33.22], [1.12, 7.53, 31.24], [-7.62, 6.68, 31.18], [-4.71, 4.88, 48.26], [-2.39, 10.16, 48.88], [-3.31, 10.81, 46.79], [-3.33, 3.91, 46.69], [-4.41, 4.67, 44.74], [-2.27, 10.07, 44.79], [-3.31, 10.81, 42.83], [-3.33, 3.91, 42.83], [-4.4, 4.66, 40.88], [-2.25, 10.06, 40.88], [-3.31, 10.81, 38.94], [-3.33, 3.91, 38.94], [-4.4, 4.66, 36.99], [-2.25, 10.06, 36.99], [-3.35, 10.79, 35.07], [-3.36, 3.97, 34.95], [-4.59, 4.76, 33.04], [-2.34, 9.96, 33.1], [-3.97, 10.57, 31.5], [-3.58, 4.55, 30.9]], "largest_force_eV_per_A": 0.07}, "notes_on_the_results": {"warnings": ["The slab of NbRuSb carries a field, by which its levels are put 0.18 eV lower at the interface than in its middle. The values are less sure for that.", "Alone, the slab of NbRuSb has states deep in its gap, as a face that isn't fully reconstructed does. Its bare levels, the dipole and the work may therefore be far from a real surface's, and so may the line-up where the crystals hardly bond.", "The joined cell has next to no gap in r²SCAN, so the offsets depend on how the states there are filled.", "The joined cell has rearranged, moving an atom of P in GaP by 2.1 Å, and another search could end elsewhere."]}, "run_times": ["structure search with the learned potential PET-MAD and D3 (179 atoms): 255 s on 16 vCPUs (AMD EPYC).", "r²SCAN+rVV10 potentials and edges of a bulk crystal in our DFT code, 2 runs (2 to 3 atoms): 3 to 7 s each on 16 vCPUs (AMD EPYC, Intel Xeon).", "HSE06 band edges of a bulk crystal in our DFT code, 2 runs (2 to 3 atoms): 8 to 9 s each on 16 vCPUs (AMD EPYC, Intel Xeon).", "r²SCAN+rVV10 relaxation of a slab in our DFT code, 3 runs (80 to 179 atoms): 40 to 675 s each on 16 vCPUs (AMD EPYC, Intel Xeon).", "r²SCAN+rVV10 single point of a slab in our DFT code, 3 runs (80 to 179 atoms): 41 to 264 s each on 16 vCPUs (AMD EPYC)."]}